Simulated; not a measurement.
{"material": "amorphous Si₈₂La₁₁Mg₇ oxynitride with 26% N", "family": "silicate, aluminate and oxynitride glasses", "design": {"Al": 0, "Mg": 7, "Sr": 0, "La": 11, "Y": 0, "Sc": 0, "Ta": 0, "Ti": 0, "nitrogen": 26}, "nominal_atomic_percent": {"Si": 30.84, "La": 4.14, "Mg": 2.63, "O": 46.17, "N": 16.22}, "method": "One small cell of this glass, which a learned potential quenched from the melt. r²SCAN in the DFT code relaxed the atoms without spin, in a cell whose volume the potential had set, and HSE06 was run on the result. A gap lies between a cell's highest filled and lowest empty levels at Γ, so tail and defect states count. The formation energy is from the elements' crystals and O₂ and N₂ molecules, with no correction. The quench is many orders of magnitude faster than any real melt's, and the glass has no hydrogen or pores, so a deposited film may be denser or lighter. This composition may crystallise, unmix or lose nitrogen when it is really melted.", "check_against_measurements": "None of these values has been checked against measurements.", "atoms_in_the_cell": {"La": 3, "Mg": 2, "N": 13, "O": 37, "Si": 25}, "shows_crystalline_order": false, "formation_energy_ev_per_atom": -2.435, "r2scan_gap_ev": 3.731, "hse06_gap_ev": 4.669, "relaxation": {"converged": true, "steps": 13, "energy_change_ev": -0.148, "largest_force_left_ev_per_angstrom": 0.052}, "structure_from_the_learned_potential": {"cubic_cell_side_angstrom": 10.252, "positions_angstrom": {"La": [[1.518, 10.12, 5.189], [0.236, 3.881, 3.676], [9.611, 9.577, 8.806]], "Mg": [[7.199, 5.439, 6.159], [5.454, 5.582, 9.792]], "N": [[1.163, 4.884, 7.045], [1.542, 9.021, 9.357], [9.556, 1.938, 1.1], [1.949, 0.841, 1.025], [4.233, 4.652, 6.968], [2.983, 5.319, 4.618], [8.663, 5.459, 7.593], [1.496, 3.533, 0.462], [8.985, 8.689, 4.089], [4.738, 7.324, 5.783], [7.61, 0.338, 2.536], [6.736, 3.374, 6.013], [9.611, 2.955, 5.806]], "O": [[1.491, 6.288, 9.998], [2.027, 2.944, 6.002], [3.259, 8.591, 0.97], [5.164, 9.692, 7.206], [3.835, 0.275, 9.357], [7.774, 8.578, 9.578], [2.42, 8.164, 4.581], [0.562, 1.153, 3.376], [5.722, 6.572, 8.12], [5.287, 9.524, 2.059], [0.34, 7.34, 7.995], [3.016, 7.033, 7.91], [2.496, 5.441, 2.026], [4.186, 2.404, 1.0], [4.896, 4.221, 2.751], [9.853, 5.943, 3.194], [6.502, 4.066, 8.625], [4.891, 2.043, 7.703], [9.753, 9.766, 6.488], [9.938, 9.561, 1.596], [7.46, 5.946, 10.132], [7.31, 8.653, 6.251], [7.616, 6.284, 4.549], [10.006, 6.758, 5.62], [6.822, 2.763, 1.428], [7.845, 0.844, 5.361], [3.768, 4.907, 10.076], [5.344, 1.636, 3.257], [0.312, 2.461, 8.445], [5.641, 9.611, 4.554], [5.605, 7.337, 0.709], [2.557, 3.073, 2.87], [8.281, 2.753, 3.592], [4.33, 7.191, 3.038], [2.801, 0.483, 6.886], [9.013, 4.0, 9.869], [7.909, 7.875, 1.802]], "Si": [[8.6, 9.171, 2.494], [10.128, 6.056, 7.072], [0.567, 3.233, 6.928], [3.34, 4.571, 3.106], [3.577, 7.07, 4.506], [4.131, 0.581, 7.768], [9.065, 6.872, 4.271], [1.746, 7.432, 8.861], [7.238, 7.508, 0.372], [4.411, 6.421, 7.251], [10.245, 2.987, 10.042], [8.075, 1.96, 2.127], [2.589, 2.417, 1.272], [8.035, 2.499, 5.345], [7.973, 4.865, 8.962], [5.587, 3.445, 7.271], [2.691, 4.486, 6.177], [5.686, 8.785, 5.973], [5.33, 2.784, 2.094], [4.579, 8.128, 1.742], [8.46, 9.57, 5.513], [2.329, 5.093, 0.413], [5.999, 0.149, 3.189], [0.426, 0.765, 1.82], [2.687, 9.818, 0.025]]}}, "structure_relaxed_by_dft": {"cubic_cell_side_angstrom": 10.252, "positions_angstrom": {"La": [[1.516, 10.108, 5.23], [0.208, 4.038, 3.736], [9.605, 9.554, 8.794]], "Mg": [[7.123, 5.57, 6.254], [5.474, 5.599, 9.716]], "N": [[1.169, 4.862, 7.031], [1.554, 9.005, 9.35], [9.568, 1.95, 1.122], [1.934, 0.833, 1.025], [4.243, 4.648, 6.977], [2.966, 5.299, 4.614], [8.679, 5.484, 7.605], [1.536, 3.537, 0.422], [8.944, 8.678, 4.097], [4.726, 7.324, 5.77], [7.618, 0.356, 2.564], [6.761, 3.389, 6.041], [9.623, 2.933, 5.819]], "O": [[1.484, 6.269, 9.956], [2.043, 2.906, 6.04], [3.26, 8.592, 0.982], [5.159, 9.697, 7.214], [3.848, 0.252, 9.38], [7.78, 8.551, 9.562], [2.407, 8.152, 4.563], [0.563, 1.09, 3.397], [5.812, 6.534, 8.013], [5.312, 9.517, 2.06], [0.416, 7.355, 7.886], [3.104, 7.043, 7.964], [2.504, 5.441, 2.009], [4.178, 2.396, 0.996], [4.878, 4.196, 2.757], [9.726, 6.007, 3.094], [6.527, 4.067, 8.649], [4.891, 2.046, 7.726], [9.724, 9.755, 6.481], [9.912, 9.564, 1.576], [7.452, 5.943, 10.147], [7.295, 8.676, 6.267], [7.552, 6.312, 4.598], [10.021, 6.597, 5.523], [6.815, 2.754, 1.448], [7.838, 0.854, 5.338], [3.796, 4.946, 10.058], [5.328, 1.625, 3.262], [0.295, 2.457, 8.466], [5.62, 9.622, 4.567], [5.598, 7.354, 0.663], [2.536, 3.063, 2.864], [8.285, 2.79, 3.607], [4.343, 7.186, 3.028], [2.796, 0.477, 6.933], [9.049, 4.035, 9.893], [7.874, 7.898, 1.815]], "Si": [[8.595, 9.18, 2.505], [10.143, 6.041, 7.037], [0.568, 3.208, 6.94], [3.32, 4.551, 3.098], [3.568, 7.069, 4.487], [4.137, 0.581, 7.792], [8.987, 6.868, 4.255], [1.767, 7.423, 8.832], [7.244, 7.511, 0.373], [4.44, 6.41, 7.233], [0.007, 2.999, 10.055], [8.088, 1.98, 2.156], [2.576, 2.417, 1.272], [8.04, 2.509, 5.355], [8.004, 4.876, 8.971], [5.619, 3.43, 7.277], [2.702, 4.442, 6.199], [5.676, 8.794, 5.982], [5.319, 2.768, 2.1], [4.596, 8.125, 1.732], [8.433, 9.584, 5.508], [2.357, 5.105, 0.392], [6.001, 0.148, 3.205], [0.417, 0.749, 1.848], [2.683, 9.806, 0.03]]}}, "run_times": ["a learned potential's quench at 7 K/ps in LAMMPS, 4 melts to a run, 4 runs (396 to 399 atoms): 2,874 to 2,998 s each on 4 vCPUs (Intel Xeon).", "a learned potential's quench of 6 small cells in LAMMPS (80 atoms): 256 s on 4 vCPUs (AMD EPYC).", "r²SCAN relaxation, 6 runs (77 to 80 atoms): 23 to 107 s each on 16 vCPUs (AMD EPYC, Intel Xeon).", "r²SCAN single point, 6 runs (77 to 80 atoms): 6 to 19 s each on 16 vCPUs (AMD EPYC, Intel Xeon).", "HSE06 single point, 6 runs (77 to 80 atoms): 17 to 46 s each on 16 vCPUs (AMD EPYC, Intel Xeon)."]}